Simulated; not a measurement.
{"formula": "Sc6Cu16Al7", "space_group": "Fm-3m", "property": "Bader charges", "method": {"name": "r²SCAN, with Bader's analysis of the density", "program": "our DFT code", "known_error": "In our tests on over 100 crystals, our DFT code's and VASP's mean charges of an element differed by 0.01 e in the median, and by about 0.3 e at most, in perchlorates, where our DFT code's match a calculation with all the electrons."}, "notes": ["Sites are numbered by element in the order of the structure's list, and are given only where an element's atoms differ by 0.05 e or more.", "A Bader charge is not an oxidation state: in a salt it's usually smaller, and in an alloy it also counts how the atoms share the space.", "Our own script averages the atoms' charges, and gives any maximum of the density on a bond between two like atoms of a non-metal or metalloid to those atoms."], "caution": "Some of these results are doubtful; see the notes after them.", "structure": {"cell": {"a": 11.899}, "sites": [["Sc", "24e", 0.288, 0, 0], ["Cu", "32f", 0.1205, 0.1205, 0.1205], ["Cu", "32f", 0.3286, 0.3286, 0.3286], ["Al", "4a", 0, 0, 0], ["Al", "24d", 0, 0.25, 0.25]], "relaxed_in": "r²SCAN", "starting_structure": "a guess, made by putting other elements into another crystal's structure, and relaxing or resizing it with learned potentials"}, "values": {"mean_charges_e": null}, "ground_state": {"method": "r²SCAN", "program": "our DFT code", "energy_above_hull_meV_per_atom": 0, "magnetic_order": "ferromagnetic", "kind_of_order_is_decided_in_this_method": false}, "notes_on_the_results": {"notes": ["A run for this analysis departs from the ground state's: a moment differs by 2.08 μB. So one of the two isn't converged, or they are in different states. For that reason its figures, which follow, don't count as the crystal's values.", "Bader charges, in e, as each element's mean: Sc +1.53, Cu −1.16 and Al +1.33.", "Where an element's atoms differ, their charges by site are: Cu1 −0.91, Cu2 −1.40, Al1 +1.57 and Al2 +1.29.", "The atoms' regions have mean volumes, in Å³, of: Sc 12.3, Cu 17.9 and Al 8.8.", "The remaining notes are on the crystal's structure and ground state.", "The magnetic order is undecided, since a rougher run with opposed spins, which are slight within the atomic spheres, ended near or below parallel spins and wasn't followed up. DFT often gives a metal weak moments that the real one lacks, so this one's may not be real."]}, "run_times": {"this_property": ["Our DFT code, r²SCAN single point with Bader charges (29 atoms, 6×6×6 k-mesh, spin-polarised): 35 s on 16 vCPUs (AMD EPYC)."]}}